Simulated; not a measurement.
{"material": "R3m MoS₂(0001) on Fd-3m C(111)", "family": "junctions of semiconductors and insulators", "design": {"substrate": "C", "film": "MoS2 R3m", "fit": 1}, "method": "One abrupt interface between two stoichiometric slabs in vacuum, at 0 K, with the film strained to the substrate. Indices are on the axes of each space group's standard setting. Each crystal was relaxed beforehand in r²SCAN+rVV10 in VASP. The learned potential PET-MAD ranked its faces and endings, and with D3 chose the arrangement, and but for magnetic metals and some other magnets set the film's thinning and inner displacements and each slab's far face, which DFT holds as they are. r²SCAN+rVV10 in our DFT code (PAW, 480 eV, dipole correction) relaxed up to 6 Å on each side of the interface, and the same atoms of each slab alone, for up to three pairs of endings. The values are those of the pair with the highest work of separation less the cost of its two cuts, which is the potential's less what the bare slabs gain in DFT. A bare slab of diamond, Si, Ge or SiC is then run again, as a single point, from parallel spins on its atoms that lack a fourth neighbour. If that lowers it by over 0.02 J/m², the joined cell is run from the same start. A cell that spin lowers by over 0.005 J/m², and leaves with a force of over 0.3 eV/Å, is relaxed again with it, and each cell's lowest state counts. That is done for the first pair of endings, and for any other that trails it by less than the first's bare slabs gain plus 0.15 J/m², and their ranking then counts each joined cell's gain too. Band edges are those of the unstrained bulk crystals in HSE06, plus any spin–orbit shift, lined up by the atoms' potentials in each slab's middle, and followed to the interface along any field there. The spin–orbit shifts of MoS₂ are from r²SCAN in VASP.", "check_against_measurements": {"summary": "The valence offsets were compared with published measurements on 103 pairs, whatever face was measured, and the conduction offsets on 40, many of them derived from measured gaps. They were 0.91 and 0.93 eV off (root mean square). Half of the valence offsets were within 0.38 eV, but 19 missed by over 1 eV, and the worst by 3.9 eV. Sorted afterwards, those with a face that is said to be made neutral by a partly filled plane, or with a warning of a field, did no better than predicting no change, and those with a gap of over 6 eV were about 1.2 eV off. The work and the dipole are unchecked. About a fifth of the library was added after this comparison: most of its magnets, ordered alloys and semimetals, every crystal of over 24 atoms, and those with Pr, Nd or a noble gas.", "properties": {"valence offset": {"bar": "missed, with a mean error in a change of 0.92 eV, against a bar of 0.35 and 1.76 for predicting no change", "least_change_taken_as_resolved": "0.95 eV"}, "conduction offset": {"bar": "missed, with a mean error in a change of 0.70 eV, against a bar of 0.35 and 1.42 for predicting no change", "least_change_taken_as_resolved": "0.95 eV"}}}, "known_limit": "Our DFT code often warns that a k-mesh, which is shifted off Γ, lacks the crystal's symmetry. For 107 bulk crystals with that warning, the HSE06 gaps were within 0.1 eV of VASP's. Its effect on the slabs is untested.", "warnings": ["Nothing tests how far the two crystals would react in time, or whether this interface could be grown. Other faces, endings or oxygen contents can give very different values."], "caution": "Some of these results are doubtful; see the notes after them.", "substrate": {"formula": "C", "space_group": "Fd-3m", "lattice_lengths_A": [3.559, 3.559, 3.559], "face": "(111)", "cells_in_the_ending": 1, "outer_planes_before_relaxing": "C, C at 0.5 Å, C at 2.1 Å, C at 2.6 Å", "hse06_gap_eV": 5.3, "r2scan_rvv10_gap_without_spin_orbit_coupling_eV": 4.34, "spin_orbit_coupling_included": false, "bare_ionisation_energy_eV": null, "bare_electron_affinity_eV": null}, "film": {"formula": "MoS2", "space_group": "R3m", "lattice_lengths_A": [3.178, 3.178, 18.608], "face": "(0001)", "cells_in_the_ending": 1, "outer_planes_before_relaxing": "S, Mo at 1.6 Å", "on_the_relaxed_bare_face": "each element's outermost atom lies at a depth of 0.0 Å for S and 1.5 Å for Mo", "note": "The lattice lengths are the unstrained crystal's, and the bare levels the strained film's.", "hse06_gap_eV": 1.41, "r2scan_rvv10_gap_without_spin_orbit_coupling_eV": 1.02, "spin_orbit_coupling_included": true, "bare_ionisation_energy_eV": 5.96, "bare_electron_affinity_eV": 4.55}, "fit": "4 cells of MoS₂(0001) on 7 of C(111), with [11-20] along [2-31], in 38.4 Å² and 153 atoms; the film is strained by +4.8% and +4.8% in the plane and −2.1% along its normal", "values": {"valence_offset_eV": null, "conduction_offset_eV": null, "work_of_separation_J_per_m2": null, "shortest_distance_across_A": null, "interface_dipole_eV": null, "alignment": null}, "standard_errors": {}, "definitions": {"valence_offset_eV": "The film's valence edge less the substrate's.", "conduction_offset_eV": "The film's conduction edge less the substrate's.", "work_of_separation_J_per_m2": "The energy to part the interface into two relaxed slabs, with the film still strained.", "shortest_distance_across_A": "The shortest distance between an atom of the substrate and one of the film.", "interface_dipole_eV": "How far joining raises the film's levels against the substrate's, from where a common vacuum level puts them."}, "search": ["C ends, before relaxing and in one cell of its face, in C, C at 0.5 Å, C at 2.1 Å, C at 2.6 Å", "MoS₂ ends, before relaxing and in one cell of its face, in S, Mo at 1.6 Å", "the far face of C, away from the interface, is capped with hydrogen, which the count of atoms includes"], "other_endings": [], "bonding": null, "structure": {"cell_A": [[-1.258, 6.538, 0.0], [-5.033, -4.359, 0.0], [0.0, 0.0, 51.2]], "symbols": "C C C C C C C C C C C C C C H C C C C C C C C C C C C C C H C C C C C C C C C C C C C C H C C C C C C C C C C C C C C H C C C C C C C C C C C C C C H C C C C C C C C C C C C C C H C C C C C C C C C C C C C C H S Mo S S Mo S S Mo S S Mo S S Mo S S Mo S S Mo S S Mo S S Mo S S Mo S S Mo S S Mo S S Mo S S Mo S S Mo S S Mo S", "substrate_atoms": 105, "positions_from_the_learned_potential_A": [[-2.52, -1.45, 7.68], [-3.77, -0.73, 8.16], [-3.77, -0.73, 9.7], [-3.77, -2.18, 10.22], [-3.77, -2.18, 11.76], [-2.52, -1.45, 12.27], [-2.52, -1.45, 13.81], [-3.77, -0.73, 14.32], [-3.77, -0.73, 15.86], [-3.77, -2.18, 16.38], [-3.78, -2.18, 17.96], [-2.52, -1.45, 18.37], [-2.51, -1.45, 20.3], [-3.77, -0.73, 20.51], [-2.51, -1.45, 6.58], [-3.77, 0.73, 7.68], [-5.03, 1.45, 8.16], [-5.03, 1.45, 9.7], [-5.03, -0.0, 10.22], [-5.03, 0.0, 11.76], [-3.77, 0.73, 12.27], [-3.77, 0.73, 13.81], [-5.03, 1.45, 14.32], [-5.03, 1.45, 15.86], [-5.03, 0.0, 16.38], [-5.03, -0.0, 17.97], [-3.77, 0.73, 18.37], [-3.77, 0.73, 20.3], [-5.03, 1.45, 20.51], [-3.77, 0.73, 6.58], [-1.26, 0.73, 7.68], [-2.52, 1.45, 8.16], [-2.52, 1.45, 9.7], [-2.52, -0.0, 10.22], [-2.52, 0.0, 11.76], [-1.26, 0.73, 12.27], [-1.26, 0.73, 13.81], [-2.52, 1.45, 14.32], [-2.52, 1.45, 15.86], [-2.52, 0.0, 16.38], [-2.52, 0.0, 17.97], [-1.26, 0.73, 18.38], [-1.25, 0.73, 20.3], [-2.51, 1.45, 20.52], [-1.26, 0.73, 6.58], [-2.52, 2.91, 7.68], [-3.77, 3.63, 8.16], [-3.77, 3.63, 9.7], [-3.77, 2.18, 10.22], [-3.77, 2.18, 11.76], [-2.52, 2.91, 12.27], [-2.52, 2.91, 13.81], [-3.77, 3.63, 14.32], [-3.77, 3.63, 15.86], [-3.77, 2.18, 16.38], [-3.78, 2.18, 17.97], [-2.52, 2.91, 18.37], [-2.51, 2.91, 20.31], [-3.77, 3.63, 20.52], [-2.51, 2.91, 6.58], [-5.03, 2.91, 7.68], [-5.03, -2.91, 8.16], [-5.03, -2.91, 9.7], [-6.29, 2.18, 10.22], [0.0, 0.0, 11.76], [-5.03, 2.91, 12.27], [-5.03, 2.91, 13.81], [-5.03, -2.91, 14.32], [-5.03, -2.91, 15.86], [0.0, 0.0, 16.38], [-0.0, 0.0, 17.97], [-5.03, 2.91, 18.38], [-5.03, 2.91, 20.29], [-5.02, -2.91, 20.52], [-5.03, 2.91, 6.58], [-5.03, -1.45, 7.68], [-1.26, 3.63, 8.16], [-1.26, 3.63, 9.7], [-1.26, 2.18, 10.22], [-1.26, 2.18, 11.76], [-5.03, -1.45, 12.27], [-5.03, -1.45, 13.81], [-1.26, 3.63, 14.32], [-1.26, 3.63, 15.86], [-1.26, 2.18, 16.38], [-1.26, 2.18, 17.97], [-5.03, -1.45, 18.37], [-5.03, -1.45, 20.31], [-1.25, 3.63, 20.51], [-5.03, -1.45, 6.58], [-1.26, 5.08, 7.68], [-1.26, -0.73, 8.16], [-1.26, -0.73, 9.7], [-2.52, 4.36, 10.22], [-2.52, 4.36, 11.76], [-1.26, 5.09, 12.27], [-1.26, 5.09, 13.81], [-1.26, -0.73, 14.32], [-1.26, -0.73, 15.86], [-2.52, 4.36, 16.38], [-2.52, 4.36, 17.97], [-1.26, 5.09, 18.41], [-1.25, 5.09, 20.26], [-1.25, -0.72, 20.51], [-1.26, 5.08, 6.58], [-1.84, 4.71, 44.62], [-6.25, 2.17, 43.11], [-1.84, 4.72, 41.6], [-3.74, 4.35, 38.58], [-1.85, -0.38, 37.06], [-3.73, 4.35, 35.55], [-1.85, -0.38, 32.5], [-1.85, 4.71, 30.99], [-1.85, -0.38, 29.48], [-1.86, 4.72, 26.47], [-6.26, 2.18, 24.96], [-1.86, 4.72, 23.44], [-1.22, 1.45, 44.62], [-5.62, -1.1, 43.11], [-1.21, 1.45, 41.6], [-3.11, 1.08, 38.58], [-2.48, 2.89, 37.06], [-3.1, 1.08, 35.55], [-2.48, 2.89, 32.5], [-1.22, 1.44, 30.99], [-2.48, 2.89, 29.48], [-1.23, 1.45, 26.47], [-5.63, -1.09, 24.96], [-1.23, 1.45, 23.44], [-4.36, 2.54, 44.62], [-3.73, 4.35, 43.11], [-4.36, 2.54, 41.6], [-6.25, 2.17, 38.58], [-4.36, -2.55, 37.06], [-6.25, 2.17, 35.55], [-4.36, -2.56, 32.5], [-4.36, 2.53, 30.99], [-4.36, -2.55, 29.48], [-4.37, 2.54, 26.47], [-3.75, 4.35, 24.96], [-4.37, 2.53, 23.44], [-3.73, -0.73, 44.62], [-3.1, 1.08, 43.11], [-3.73, -0.73, 41.6], [-5.62, -1.1, 38.58], [-4.99, 0.71, 37.06], [-5.62, -1.1, 35.55], [-4.99, 0.71, 32.5], [-3.74, -0.74, 30.99], [-4.99, 0.71, 29.48], [-3.74, -0.73, 26.47], [-3.12, 1.09, 24.96], [-3.74, -0.73, 23.44]], "relaxed_positions_A": [[-2.52, -1.45, 7.68], [-3.77, -0.73, 8.16], [-3.77, -0.73, 9.7], [-3.77, -2.18, 10.22], [-3.77, -2.18, 11.76], [-2.52, -1.45, 12.27], [-2.52, -1.45, 13.81], [-3.77, -0.73, 14.32], [-3.77, -0.73, 15.86], [-3.77, -2.18, 16.38], [-3.77, -2.18, 17.93], [-2.51, -1.46, 18.42], [-2.51, -1.46, 20.06], [-3.77, -0.73, 20.42], [-2.51, -1.45, 6.58], [-3.77, 0.73, 7.68], [-5.03, 1.45, 8.16], [-5.03, 1.45, 9.7], [-5.03, -0.0, 10.22], [-5.03, 0.0, 11.76], [-3.77, 0.73, 12.27], [-3.77, 0.73, 13.81], [-5.03, 1.45, 14.32], [-5.03, 1.45, 15.86], [-5.03, 0.0, 16.38], [-5.03, -0.0, 17.93], [-3.77, 0.73, 18.42], [-3.77, 0.72, 20.06], [-5.03, 1.45, 20.42], [-3.77, 0.73, 6.58], [-1.26, 0.73, 7.68], [-2.52, 1.45, 8.16], [-2.52, 1.45, 9.7], [-2.52, -0.0, 10.22], [-2.52, 0.0, 11.76], [-1.26, 0.73, 12.27], [-1.26, 0.73, 13.81], [-2.52, 1.45, 14.32], [-2.52, 1.45, 15.86], [-2.52, 0.0, 16.38], [-2.51, -0.0, 17.93], [-1.25, 0.72, 18.42], [-1.25, 0.72, 20.06], [-2.51, 1.45, 20.42], [-1.26, 0.73, 6.58], [-2.52, 2.91, 7.68], [-3.77, 3.63, 8.16], [-3.77, 3.63, 9.7], [-3.77, 2.18, 10.22], [-3.77, 2.18, 11.76], [-2.52, 2.91, 12.27], [-2.52, 2.91, 13.81], [-3.77, 3.63, 14.32], [-3.77, 3.63, 15.86], [-3.77, 2.18, 16.38], [-3.77, 2.18, 17.93], [-2.51, 2.9, 18.42], [-2.51, 2.9, 20.07], [-3.77, 3.63, 20.41], [-2.51, 2.91, 6.58], [-5.03, 2.91, 7.68], [-5.03, -2.91, 8.16], [-5.03, -2.91, 9.7], [-6.29, 2.18, 10.22], [0.0, 0.0, 11.76], [-5.03, 2.91, 12.27], [-5.03, 2.91, 13.81], [-5.03, -2.91, 14.32], [-5.03, -2.91, 15.86], [0.0, 0.0, 16.38], [0.01, -0.0, 17.93], [-5.03, 2.91, 18.42], [-5.03, 2.9, 20.06], [-5.03, -2.91, 20.42], [-5.03, 2.91, 6.58], [-5.03, -1.45, 7.68], [-1.26, 3.63, 8.16], [-1.26, 3.63, 9.7], [-1.26, 2.18, 10.22], [-1.26, 2.18, 11.76], [-5.03, -1.45, 12.27], [-5.03, -1.45, 13.81], [-1.26, 3.63, 14.32], [-1.26, 3.63, 15.86], [-1.26, 2.18, 16.38], [-1.26, 2.18, 17.93], [-5.03, -1.45, 18.43], [-5.03, -1.46, 20.06], [-1.26, 3.63, 20.41], [-5.03, -1.45, 6.58], [-1.26, 5.08, 7.68], [-1.26, -0.73, 8.16], [-1.26, -0.73, 9.7], [-2.52, 4.36, 10.22], [-2.52, 4.36, 11.76], [-1.26, 5.09, 12.27], [-1.26, 5.09, 13.81], [-1.26, -0.73, 14.32], [-1.26, -0.73, 15.86], [-2.52, 4.36, 16.38], [-2.51, 4.35, 17.93], [-1.26, 5.08, 18.42], [-1.25, 5.08, 20.05], [-1.25, -0.73, 20.42], [-1.26, 5.08, 6.58], [-1.87, 4.75, 44.55], [-6.28, 2.2, 43.04], [-1.87, 4.75, 41.53], [-3.76, 4.38, 38.51], [-1.88, -0.34, 36.99], [-3.76, 4.38, 35.48], [-1.88, -0.35, 32.44], [-1.88, 4.74, 30.92], [-1.87, -0.34, 29.41], [-1.87, 4.74, 26.41], [-6.28, 2.2, 24.9], [-1.87, 4.74, 23.39], [-1.24, 1.48, 44.55], [-5.65, -1.07, 43.04], [-1.24, 1.48, 41.53], [-3.13, 1.11, 38.51], [-2.5, 2.92, 36.99], [-3.13, 1.11, 35.48], [-2.5, 2.92, 32.44], [-1.25, 1.47, 30.92], [-2.5, 2.92, 29.41], [-1.24, 1.47, 26.41], [-5.65, -1.07, 24.9], [-1.24, 1.47, 23.39], [-4.39, 2.57, 44.55], [-3.76, 4.38, 43.04], [-4.39, 2.57, 41.53], [-6.28, 2.2, 38.51], [-4.39, -2.52, 36.99], [-6.28, 2.2, 35.48], [-4.39, -2.52, 32.44], [-4.39, 2.56, 30.92], [-4.39, -2.52, 29.41], [-4.39, 2.56, 26.41], [-3.76, 4.38, 24.9], [-4.39, 2.56, 23.39], [-3.76, -0.7, 44.55], [-3.13, 1.11, 43.04], [-3.76, -0.7, 41.53], [-5.65, -1.07, 38.51], [-5.02, 0.75, 36.99], [-5.65, -1.07, 35.48], [-5.02, 0.74, 32.44], [-3.76, -0.71, 30.92], [-5.02, 0.75, 29.41], [-3.76, -0.71, 26.41], [-3.13, 1.11, 24.9], [-3.76, -0.71, 23.4]], "largest_force_eV_per_A": 0.14}, "spins_of_the_dangling_bonds": ["from a start with parallel spins, and in our DFT code's spheres, the 7 atoms with dangling bonds on C's joining face keep 0.37 µB when it's bare, and 0.36 µB in the joined cell", "spin on the dangling bonds of its joining face lowers C's bare slab by 1.24 J/m², once it's relaxed again", "starting the dangling bonds with spin lowers the joined cell by 0.55 J/m², once it's relaxed again"], "notes_on_the_results": {"warnings": ["Alone, the slab of C has states deep in its gap, as a face that isn't fully reconstructed does. Its bare levels, the dipole and the work may therefore be far from a real surface's, and so may the line-up where the crystals hardly bond.", "Alone, the slab of MoS₂ has states deep in its gap, as a face that isn't fully reconstructed does. Its bare levels, the dipole and the work may therefore be far from a real surface's, and so may the line-up where the crystals hardly bond.", "The joined cell has next to no gap in r²SCAN, so the offsets depend on how the states there are filled.", "The dangling bonds' spins were started only in the collinear ways that the method names, on structures that were found without them. r²SCAN often favours magnetism too much, and the real face may have none."], "why_null": "Values of bare_ionisation_energy_eV, bare_electron_affinity_eV, work_of_separation_J_per_m2, shortest_distance_across_A, interface_dipole_eV, bonding, valence_offset_eV, conduction_offset_eV and alignment that aren't known to be sound are left out."}, "run_times": ["structure search with the learned potential PET-MAD and D3 (153 atoms): 462 s on 16 vCPUs (AMD EPYC).", "r²SCAN+rVV10 potentials and edges of a bulk crystal in our DFT code, 2 runs (2 to 3 atoms): 7 to 9 s each on 16 vCPUs (AMD EPYC).", "HSE06 band edges of a bulk crystal in our DFT code, 2 runs (2 to 3 atoms): 4 to 17 s each on 16 vCPUs (AMD EPYC).", "r²SCAN+rVV10 relaxation of a slab in our DFT code, 5 runs (48 to 153 atoms): 36 to 1,612 s each on 16 vCPUs (AMD EPYC).", "r²SCAN+rVV10 single point of a slab in our DFT code, 3 runs (48 to 153 atoms): 13 to 135 s each on 16 vCPUs (AMD EPYC, Intel Xeon).", "r²SCAN+rVV10 single point of a slab, from further starts of its spins, in our DFT code, 4 runs (105 to 153 atoms): 68 to 564 s each on 16 vCPUs (AMD EPYC, Intel Xeon).", "r²SCAN+rVV10 relaxation of a slab, from further starts of its spins, in our DFT code, 3 runs (105 to 153 atoms): 846 to 2,915 s each on 16 vCPUs (AMD EPYC, Intel Xeon).", "HSE06 band edges of C, at listed points and over the zone, in our DFT code (2 atoms): 6 s on 16 vCPUs (AMD EPYC).", "HSE06 band edges of MoS₂, at listed points and over the zone, in our DFT code (3 atoms): 16 s on 16 vCPUs (AMD EPYC)."]}